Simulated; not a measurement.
{"series": "Single impacts of Ar at 35 eV on amorphous Al₂O₃, along the normal, aimed at a point 0.1 Å from the middle of the widest gap between the top atoms", "what_changes": "the surface's ending or coverage, and with it the atoms at the aim", "about": "These values are gathered from the members' own records, and the series may have further members that aren't given here. A pair of members is compared in the methods that have both. The methods disagree on it if two put it in opposite orders, each by more than any stated margin, and it's otherwise too close to tell if one is within that margin. Signs are counted likewise. A percentage is null where the mean size is within the margin. Agreement between methods doesn't show that they're right.", "quantities": [{"quantity": "the share of its energy that the projectile takes away, in %", "methods_and_checks": ["Each value is from one trajectory of a neutral atom into a slab at rest, by Born–Oppenheimer dynamics in VASP in the functional that is named. It hasn't been checked against measurements. The periodic cells are small, which can change what leaves and the damage. Such cells were tested against much larger ones with Ar, on a learned potential. Where either cell lost an atom off its top, both lost as many in about 70%. The counts of broken bonds differed by 28% of their mean. Bonds are judged by distance."], "members": [{"member": "a rearranged form of amorphous Al₂O₃ with F", "note": "In r²SCAN: The Ar is reflected, and keeps 2.15 eV (6.1% of its energy). Nothing else leaves within 282 fs. Once relaxed, atoms of the slab that have moved by over 1 Å: 2 Al and 2 O (the deepest began 4.0 Å beneath the host's top), of which 1 took a like atom's place. The furthest move is 2.59 Å. Bonds between its remaining atoms that are broken: 6 Al–O and 1 Al–F. New ones: 7 Al–O (1.75 to 2.21 Å).", "r²SCAN": 6.1}, {"member": "bare amorphous Al₂O₃", "note": "In r²SCAN: The Ar is reflected, and keeps 2.91 eV (8.3% of its energy). Nothing else leaves within 299 fs. Once relaxed, atoms of the slab that have moved by over 1 Å: 2 Al and 3 O (the deepest began 3.9 Å beneath the host's top), of which 2 took a like atom's place. The furthest move is 2.45 Å. Bonds between its remaining atoms that are broken: 6 Al–O. New ones: 12 Al–O (1.83 to 2.20 Å).", "r²SCAN": 8.3}]}, {"quantity": "the projectile's greatest depth beneath the top layer of Al atoms, in Å", "methods_and_checks": ["Each value is from one trajectory of a neutral atom into a slab at rest, by Born–Oppenheimer dynamics in VASP in the functional that is named. It hasn't been checked against measurements. That layer's height is the one above which the slab at rest has about one such atom per 30 Å²."], "members": [{"member": "a rearranged form of amorphous Al₂O₃ with F", "note": "Its highest Al, which is bonded to 3 O and 1 F, lies 0.9 Å above that layer, and its highest atom of any kind 2.3 Å.", "r²SCAN": -0.63}, {"member": "bare amorphous Al₂O₃", "note": "Its highest Al, which is bonded to 3 O, lies 0.8 Å above that layer, and its highest atom of any kind 1.3 Å.", "r²SCAN": 1.14}]}, {"quantity": "the greatest kinetic energy of any of the slab's atoms, in eV", "methods_and_checks": ["Each value is from one trajectory of a neutral atom into a slab at rest, by Born–Oppenheimer dynamics in VASP in the functional that is named. It hasn't been checked against measurements."], "members": [{"member": "a rearranged form of amorphous Al₂O₃ with F", "r²SCAN": 13.02}, {"member": "bare amorphous Al₂O₃", "r²SCAN": 11.99}]}, {"quantity": "the potential energy at the step with the greatest force on the projectile, in eV", "methods_and_checks": ["Single points in VASP on structures from one r²SCAN trajectory for each member, counted from the slab at rest and the projectile far away. All the methods share those structures, and what an impact leaves is partly chance, so their agreement doesn't make a jump between members a trend. No such energy has been checked against a measurement."], "members": [{"member": "a rearranged form of amorphous Al₂O₃ with F", "r²SCAN": 18.55, "r²SCAN+rVV10": 18.4, "PBEsol": 17.91, "RPBE": 19.3}, {"member": "bare amorphous Al₂O₃", "r²SCAN": 10.85, "r²SCAN+rVV10": 10.68, "PBEsol": 10.27, "RPBE": 11.35}], "agreement": {"margin": 0.2, "all methods": {"on_each_member's_sign": {"agree": 2, "disagree": 0}, "on_each_pair's_order": {"agree": 1, "disagree": 0}}, "r²SCAN+rVV10 against r²SCAN": {"on_each_member's_sign": {"agree": 2, "disagree": 0}, "on_each_pair's_order": {"agree": 1, "disagree": 0}, "mean_difference": -0.16, "mean_absolute_difference_as_percent_of_the_mean_size": 1.1, "mean_absolute_difference_in_changes_between_members_as_percent_of_their_mean_size": 0.3}, "PBEsol against r²SCAN": {"on_each_member's_sign": {"agree": 2, "disagree": 0}, "on_each_pair's_order": {"agree": 1, "disagree": 0}, "mean_difference": -0.61, "mean_absolute_difference_as_percent_of_the_mean_size": 4.1, "mean_absolute_difference_in_changes_between_members_as_percent_of_their_mean_size": 0.8}, "RPBE against r²SCAN": {"on_each_member's_sign": {"agree": 2, "disagree": 0}, "on_each_pair's_order": {"agree": 1, "disagree": 0}, "mean_difference": 0.625, "mean_absolute_difference_as_percent_of_the_mean_size": 4.3, "mean_absolute_difference_in_changes_between_members_as_percent_of_their_mean_size": 3.2}}}, {"quantity": "the lasting energy of the relaxed slab and of all that left it, in eV", "methods_and_checks": ["Single points in VASP on structures from one r²SCAN trajectory for each member, counted from the slab at rest and the projectile far away. All the methods share those structures, and what an impact leaves is partly chance, so their agreement doesn't make a jump between members a trend. No such energy has been checked against a measurement. The periodic cells are small, which can change what leaves and the damage. Such cells were tested against much larger ones with Ar, on a learned potential. Where either cell lost an atom off its top, both lost as many in about 70%. The counts of broken bonds differed by 28% of their mean. Bonds are judged by distance."], "members": [{"member": "a rearranged form of amorphous Al₂O₃ with F", "r²SCAN": 4.67, "r²SCAN+rVV10": 4.73, "PBEsol": 4.19, "RPBE": 3.44}, {"member": "bare amorphous Al₂O₃", "r²SCAN": 2.17, "r²SCAN+rVV10": 2.04, "PBEsol": 1.75, "RPBE": 2.6}], "agreement": {"margin": 0.3, "all methods": {"on_each_member's_sign": {"agree": 2, "disagree": 0}, "on_each_pair's_order": {"agree": 1, "disagree": 0}}, "r²SCAN+rVV10 against r²SCAN": {"on_each_member's_sign": {"agree": 2, "disagree": 0}, "on_each_pair's_order": {"agree": 1, "disagree": 0}, "mean_difference": -0.035, "mean_absolute_difference_as_percent_of_the_mean_size": 2.8, "mean_absolute_difference_in_changes_between_members_as_percent_of_their_mean_size": 7.6}, "PBEsol against r²SCAN": {"on_each_member's_sign": {"agree": 2, "disagree": 0}, "on_each_pair's_order": {"agree": 1, "disagree": 0}, "mean_difference": -0.45, "mean_absolute_difference_as_percent_of_the_mean_size": 13.2, "mean_absolute_difference_in_changes_between_members_as_percent_of_their_mean_size": 2.4}, "RPBE against r²SCAN": {"on_each_member's_sign": {"agree": 2, "disagree": 0}, "on_each_pair's_order": {"agree": 1, "disagree": 0}, "mean_difference": -0.4, "mean_absolute_difference_as_percent_of_the_mean_size": 24.3, "mean_absolute_difference_in_changes_between_members_as_percent_of_their_mean_size": 66.4}}}]}